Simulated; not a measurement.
{"formula": "YAu11In", "space_group": "C2/m", "property": "plasma frequency and Fermi velocity", "method": {"name": "r²SCAN", "program": "The DFT code and BoltzTraP2 26.3.1", "known_error": "In our tests on 28 metals, its plasma frequencies missed the measured ones by 13% in the median and were mostly too high, most of all in the magnets Fe and FeSn, at 1.7 and 2.6 times the measured."}, "notes": ["BoltzTraP2 interpolated the bands from 4945 irreducible k-points. The sums over the Fermi surface are at 300 K, without spin–orbit coupling. The plasma frequency is Drude's, unscreened. All electrons are taken to have one mean free path λ, which isn't calculated. Correlations that make electrons heavier are left out."], "values": {"plasma_frequency_eV": 4.81, "rms_fermi_velocity_1e5_m_per_s": 7.38, "resistivity_times_mean_free_path_1e-16_ohm_m2": 16.8, "lowest_plasma_frequency_eV": 4.26, "highest_plasma_frequency_eV": 5.21, "resistivity_times_mean_free_path_along_best_axis_1e-16_ohm_m2": 14.6, "resistivity_times_mean_free_path_along_worst_axis_1e-16_ohm_m2": 19.9}, "structure": {"cell": {"a": 5.579, "b": 12.93, "c": 7.487, "beta": 111.23}, "sites": [["Y", "2a", 0, 0, 0], ["Au", "2c", 0, 0, 0.5], ["Au", "4e", 0.25, 0.25, 0], ["Au", "8j", 0.0986, 0.3939, 0.2109], ["Au", "8j", 0.1617, 0.1722, 0.3345], ["In", "2d", 0, 0.5, 0.5]], "relaxed_in": "r²SCAN", "starting_structure": "a guess, made by putting other elements into a known structure and scaling its cell"}, "ground_state": {"method": "r²SCAN", "program": "dft", "energy_above_hull_meV_per_atom": 78, "magnetic_order": "none"}, "notes_on_the_results": {"notes": ["The plasma frequency is 5.21 eV at 16° from c, 4.91 along b and 4.26 at 16° from the normal to the bc plane, with a root mean square of 4.81. On their own k-mesh, these sums have 0.32 states per eV and atom at the Fermi level.", "The resistivity times λ is 14.6 × 10⁻¹⁶ Ω m² at 14° from c, 16.7 along b and 19.9 at 14° from the normal to the bc plane, with a harmonic mean of 16.8."]}, "run_times": {"this_property": ["r²SCAN single point with band energies, 17 runs (13 atoms, 192 k-points): from 16 s (bands at 110 k-points) to 61 s (bands at 706 k-points) on 16 vCPUs, summing to 12 min.", "BoltzTraP2, band interpolation and Boltzmann transport, 4 runs (13 atoms): from 3 s (5 bands, 110 irreducible k-points) to 16 s (6 bands, 1,845 irreducible k-points) on 4 vCPUs (AMD EPYC), summing to 31 s.", "BoltzTraP2, band interpolation and Boltzmann transport (13 atoms, 6 bands, 4,945 irreducible k-points): 44 s on 32 vCPUs (AMD EPYC).", "Together these used 3.6 vCPU-hours."]}}